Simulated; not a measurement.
{"formula": "Cu2MgSn3S8", "space_group": "R-3m", "property": "orbital make-up of the electronic states", "method": {"name": "r²SCAN, with Löwdin's projections of the states", "program": "our DFT code", "known_error": "In our tests on 61 crystals, our DFT code and VASP agreed within 0.05 eV on a centre and 1 point on a share nine times in ten, but another choice of orbitals often changes a share by 10 to 60% of itself, and typically moves a centre by 0.1 eV, or by 0.3 for an early metal's d and 0.7 for a metal's p."}, "notes": ["Our DFT code projects the states on free atoms' orbitals, made orthogonal by Löwdin's method, and our own script averages over energy, so counts and shares are approximate.", "A shell's centre is the mean energy of the middle 80% of its filled states, over all its element's atoms, and its marks are the means around their 10% and 90% points. Its count includes its share of the bonds, so a formally empty shell has one too.", "Energies are from the valence-band top, and states are counted down to −12 eV, or −17 for Sn 5s, Sn 5p and S 3p. A shell may have gaps between its marks, so its centre is a mean and needn't be a level. Weight in a distant band can pull a mark far out, and the centre too.", "The shares of the highest filled and the lowest empty state are means over any states that are degenerate with them. Those within 0.3 eV can differ, since a flatter band nearby can outweigh that state.", "The rest of the states lies in shells that aren't named, such as most elements' outer s, or in no orbital, as between the atoms. Most metals' empty p shells aren't projected on, so their neighbours' counts and shares take in part of that weight.", "These states are calculated without spin–orbit coupling, which would split Sn 5p.", "The remaining notes are on the crystal's structure and ground state.", "r²SCAN puts Cu's and Ag's filled d levels too high, so such a compound's gap is typically 0.6 to 1.1 eV too narrow, and can close."], "caution": "The crystal's structure or ground state is in some doubt; see the notes after the results.", "values": {"filled_shells": {"Cu 3d": {"electrons_per_atom": 9.7, "centre_eV": -1.38, "lower_mark_eV": -3.1, "upper_mark_eV": -0.3}, "Sn 5s": {"electrons_per_atom": 1.2, "centre_eV": -8.21, "lower_mark_eV": -14.1, "upper_mark_eV": -4.4}, "Sn 5p": {"electrons_per_atom": 2.0, "centre_eV": null, "lower_mark_eV": null, "upper_mark_eV": -2.2}, "S 3p": {"electrons_per_atom": 4.8, "centre_eV": -3.0, "lower_mark_eV": -5.8, "upper_mark_eV": -0.7}}, "shares_within_0.3_eV_of_the_valence_band_top_percent": {"S 3p": 48, "Cu 3d": 48, "Sn 5p": 1, "the rest": 3}, "shares_within_0.3_eV_of_the_conduction_band_bottom_percent": {"S 3p": 47, "Sn 5s": 29, "Cu 3d": 14, "Sn 5p": 1, "the rest": 9}, "shares_of_the_highest_filled_state_percent": {"S 3p": 53, "Cu 3d": 43, "Sn 5s": 1, "Sn 5p": 1, "the rest": 3}, "shares_of_the_lowest_empty_state_percent": {"Sn 5s": 35, "S 3p": 31, "Cu 3d": 5, "the rest": 28}}, "structure": {"cell": {"a": 7.408, "c": 17.951}, "sites": [["Cu", "6c", 0, 0, 0.388], ["Mg", "3a", 0, 0, 0], ["Sn", "9d", 0.5, 0, 0.5], ["S", "6c", 0, 0, 0.2509], ["S", "18h", 0.1606, 0.8394, 0.0849]], "relaxed_in": "r²SCAN", "starting_structure": "a guess, made by putting other elements into another crystal's structure, and relaxing or resizing it with learned potentials"}, "ground_state": {"method": "r²SCAN", "program": "our DFT code", "energy_above_hull_meV_per_atom": 0, "magnetic_order": "none"}, "notes_on_the_results": {"notes": ["Part of Sn 5p lies far down, among the s bands, which pull its lower mark down to −13.4 eV, and can pull its centre too, which comes out at −6.44 eV, so neither is given as a value.", "The remaining notes are on the crystal's structure and ground state.", "The crystal's relaxation moved far from the starting structure."]}, "run_times": {"this_property": ["Our DFT code, r²SCAN single point with density of states (14 atoms, 5×5×5 k-mesh, 9×9×9 k-mesh for the density of states): 17 s on 16 vCPUs (AMD EPYC)."]}}